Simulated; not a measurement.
{"series": "Adsorption of NHx on bare rutile GeO₂(110)", "what_changes": "the number of H", "about": "These values are gathered from the members' own records, and the series may have further members that aren't given here. A pair of members is compared in the methods that have both. The methods disagree on it if two put it in opposite orders, each by more than any stated margin, and it's otherwise too close to tell if one is within that margin. Signs are counted likewise. A percentage is null where the mean size is within the margin. Agreement between methods doesn't show that they're right.", "quantities": [{"quantity": "adsorption energy, in eV", "methods_and_checks": ["Plane-wave PAW DFT, with one adsorbate in a periodic slab's cell. A learned potential proposed the poses, r²SCAN+rVV10 relaxed the best, and the other functionals took its lowest structure, which they relaxed again on metals and left as it was elsewhere, so another form may be lower in them. Each value is for the lowest structure found in which the adsorbate stays whole, counted from the clean slab and the free adsorbate, and is negative for binding. A member that reacted in every start, or in effect in its lowest structure, is missing. Reactions weren't searched for and no barrier was calculated, so a member with no remark on a lower product may be only metastable too. Members can also differ in their cell, as each one's coverage shows, and unlike surfaces in their slab's thickness and in how fully they're ended."], "members": [{"member": "N", "note": "0.9 per nm²; N bonded to the surface's O at 1.43 Å; its class is unchecked against measurements", "r²SCAN+rVV10": -1.11, "rev-vdW-DF2": -1.48, "RPBE-D3": -1.28, "HSE06-D3": -1.07, "ωB97M-V": -0.89}, {"member": "NH2", "note": "0.9 per nm²; N bonded to the surface's Ge at 1.99 Å; its class is unchecked against measurements", "r²SCAN+rVV10": -1.7, "rev-vdW-DF2": -1.52, "RPBE-D3": -1.34, "HSE06-D3": -1.61, "ωB97M-V": -1.64}, {"member": "NH3", "note": "0.9 per nm²; N bonded to the surface's Ge at 2.03 Å, hydrogen-bonded", "r²SCAN+rVV10": -1.95, "rev-vdW-DF2": -1.73, "RPBE-D3": -1.59, "HSE06-D3": -1.92, "ωB97M-V": -1.96}], "agreement": {"margin": 0.05, "all methods": {"on_each_member's_sign": {"agree": 3, "disagree": 0}, "on_each_pair's_order": {"agree": 2, "disagree": 0, "too_close_to_tell": 1}}, "rev-vdW-DF2 against r²SCAN+rVV10": {"on_each_member's_sign": {"agree": 3, "disagree": 0}, "on_each_pair's_order": {"agree": 2, "disagree": 0, "too_close_to_tell": 1}, "mean_difference": 0.01, "mean_absolute_difference_as_percent_of_the_mean_size": 16.2, "mean_absolute_difference_in_changes_between_members_as_percent_of_their_mean_size": 70.2}, "RPBE-D3 against r²SCAN+rVV10": {"on_each_member's_sign": {"agree": 3, "disagree": 0}, "on_each_pair's_order": {"agree": 3, "disagree": 0}, "mean_difference": 0.183, "mean_absolute_difference_as_percent_of_the_mean_size": 18.7, "mean_absolute_difference_in_changes_between_members_as_percent_of_their_mean_size": 63.1}, "HSE06-D3 against r²SCAN+rVV10": {"on_each_member's_sign": {"agree": 3, "disagree": 0}, "on_each_pair's_order": {"agree": 3, "disagree": 0}, "mean_difference": 0.0533, "mean_absolute_difference_as_percent_of_the_mean_size": 3.4, "mean_absolute_difference_in_changes_between_members_as_percent_of_their_mean_size": 7.1}, "ωB97M-V against r²SCAN+rVV10": {"on_each_member's_sign": {"agree": 3, "disagree": 0}, "on_each_pair's_order": {"agree": 3, "disagree": 0}, "mean_difference": 0.09, "mean_absolute_difference_as_percent_of_the_mean_size": 6.1, "mean_absolute_difference_in_changes_between_members_as_percent_of_their_mean_size": 27.4}}}]}